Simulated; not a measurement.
{"film": "amorphous In–Sn–Zn oxide (In:Sn:Zn = 3:1:2)", "defect": "an oxygen vacancy", "series": "Oxygen vacancies in amorphous In–Sn–Zn oxide (In:Sn:Zn = 3:1:2), from site to site", "method": "Plane-wave PAW DFT in our DFT code, at the one k-point (¼, ¼, ¼) and at the film's own fixed lattice. r²SCAN found the structures, with the middle of a smooth cutoff at 330 eV in the searches and then at 540 eV. HSE06, DD-PBE0 and HISS are single points at those structures, at 510 eV. DD-PBE0 has 1/ε∞ = 0.251 of exact exchange, by the film's calculated ε∞, and HISS is a double range-separated hybrid. An even number of electrons was relaxed without spin, and then tested for a lower magnetic state in r²SCAN, but in the hybrids only at saddles with a narrow gap. \"HSE06, relaxed\" is no single point, but has each structure converged again in HSE06. At each charge DFT relaxed starting structures about the site, and for a full shell that stayed there a learned potential proposed more. The lowest form at the site was taken, which needn't be the lowest in the cell. Where hops were searched, it then settled, step by step, into any lower minimum that it reaches with its electrons kept, either over less than 0.2 eV or, if that minimum is no hop away, by a way no higher than its lowest hop. Values are for the settled form unless they say otherwise. A vacancy lies at that O site of the perfect film which is left over when all O are matched to those by the least movement, so it can move while trapped electrons stay on some of the same metals. An ionised one often settles at another site, and its main level then includes that move. Annealing, which wasn't done, would let an ionised one find lower sites and the glass close up further about it, and so raise its levels. Where no other start held two electrons, some moved metals or an O by 1 to 3 Å to make room for them, and how fast such a form arises is unknown. A hop moves an O or H by over 1.5 Å to another site, or changes what an H is bonded to. It keeps any trapped electrons at every minimum and saddle on its way, and in r²SCAN has a barrier back of at least 0.15 eV. Its barrier is r²SCAN's highest saddle over the start, with no zero-point energy or correction for images. Where it has several, those within 0.1 eV of that one were tested too, and some lower ones, as where its prefactor is large. Its rate adds the waiting time over any of them that lengthens the wait by a quarter or more in some method. An untested one may still be the slowest. A rate is along that one way, and counts no time in any minimum but the start. A hop's end may fall further. A single hop may be undone, so these aren't the activation energies of diffusion. Climbing-image nudged elastic bands (NEBs) ran towards the likeliest neighbouring minima. A saddle was sought at each hump, and any that converged was relaxed down both sides, until saddles, or NEBs with no hump, joined the two ends, or a few rounds had run. The lowest hops found are given, with each sort of end in turn. Rates are from harmonic transition-state theory with quantum modes and no thermal expansion, times Skodje and Truhlar's tunnelling factor for a parabolic barrier. A prefactor is one saddle's rate divided by exp(−barrier/kT), so it includes the zero-point energy, which the barrier leaves out. Every method's rate has r²SCAN's prefactor, in which any other mode within 15 cm⁻¹ of zero counts as 15. The modes are the whole cell's, at the lower cutoff. Structures and charges are r²SCAN's. A metal counts as bonded to O and to H within 2.65 and 2.45 Å for In, 2.6 and 2.35 Å for Sn and 2.5 and 2.25 Å for Zn. A bond to O is broken or made if it passes that by 0.15 Å on both sides. Coordinates are in Å from the O, the vacant site, the H or the middle of two H.", "film's_making": "The film is modelled by 6 cubic and periodic cells of 145 atoms, with no surface and no hydrogen of their own. They're fully oxidised (In at +3, Sn at +4, Zn at +2), so no cation dopes them, and they have no carriers. A learned potential cooled each from a melt, at 30 K/ps from 1,900 to 700 K, at no pressure. Its cations began mixed at random, and cells so small can't show whether they would separate. r²SCAN relaxed the cells to zero pressure, though a cube keeps a shear stress, mostly of 1 to 2 GPa, and aged them: it put a vacancy (neutral, and +2) or a proton at each O, or a hydride beside each metal atom, relaxed, undid that and relaxed again, and kept forms that were over 0.04 eV lower with no O–O or metal–metal bond. A wider search can still find lower ones. A sputtered or ALD film isn't made so, and its structure may differ.", "known_errors": "A random sample of defects was repeated, across some tens of amorphous oxides of In or Sn with various other cations. At the same structures, 55 r²SCAN barriers differed in VASP by 0.04 eV (root mean square; 5% of their mean). Against the RPA at the same structures, 227 barriers differed by 14% of their mean in r²SCAN, 8% in HSE06, 7% in DD-PBE0 and 18% in HISS (root mean squares). On average r²SCAN's were 7% lower, and HISS's 7% higher. The following tests are of the same methods in amorphous In–Ga–Zn oxides, and not in this film. At 34 sites r²SCAN's search was repeated with twice the effort and another seed. Of their 50 lowest barriers, 37 stayed within 0.05 eV. The rest moved by a median of 24%, and three several-fold, mostly as the defect began in another form. At the full cutoff and with opposite finite differences, 12 hops' r²SCAN prefactors moved by 0.08 of a decade (root mean square; 20%), but the harmonic approximation itself wasn't tested. Converged again in cells eight times as large, in r²SCAN at the lower cutoff, 61 barriers moved by 0.10 eV (root mean square; 12% of their mean), and most where the defect rearranges the film widely. Nine more had saddles whose filled level lay over r²SCAN's conduction edge or within 0.3 eV of it, and at least four of those ionised. Even with their electrons kept at the defect, the nine fell by 25% on average (17% in HSE06 at those structures), and two by over 75%. ", "lab_check": "Nothing that this method gives for defects in this film has been checked against measurements. Against six measured amorphous oxides with Sn or Mg, HSE06's gaps were on average 31% too narrow, and HISS's and DD-PBE0's 12 and 15% off (root mean squares). What follows is of the same method in oxides of In, Ga and Zn alone. We found no measured barrier or rate that is known to be this defect's, so these values are unchecked. Models of films' anneals and transistors' drift that were built on like calculations have missed their tests against measurements.", "cell": {"atoms": "In30 Sn10 Zn20 O85", "side_Å": 12.31, "film's_density_g/cm³": 6.55}, "site": "cell 6, site 104 (InSnZn), an O that was chosen at random, apart from its cell's others", "charges": [{"charge": "+2", "start": {"vacant_O_site_in_the_perfect_film,_which_isn't_the_chosen_one": {"its_metals_(and_how_many_O_each_has)": "Zn at 2.17 Å (5 O), In at 2.18 Å (5 O), In at 2.20 Å (6 O), In at 2.21 Å (6 O)", "Bader_charge_e": -1.28, "electron's_potential_energy_over_the_mean_at_O_eV": 0.42}}, "search": "27 relaxations at neighbouring places, 42 NEBs and 46 saddles", "hops": [{"hop": "the vacancy moves", "saddles_on_the_way": 1, "film's_change": {"furthest_move": "O by 2.16 Å", "move_over_0.5_Å": "2 O and 1 In", "bonds_broken": "1 In–O and 1 Zn–O", "bonds_made": "1 In–O and 1 Zn–O"}, "saddle": {"its_unstable_mode_moves_most": "O", "moving_O's_metals": "In at 2.01 Å (5 O), In at 2.12 Å (5 O), Zn at 2.21 Å (5 O)", "atoms_within_3.5_Å_of_the_moving_O_xyz": "O 0.00 0.00 0.00; In -0.89 -0.98 -1.52; In -0.52 0.60 1.96; Zn 2.11 0.65 0.13; O 1.44 -0.23 1.99; Zn 1.17 -1.99 1.26; O -0.16 0.50 -3.02; O 2.61 -0.20 -1.65; O -3.23 -0.42 0.03; O 0.45 -2.52 -2.08; O -2.13 1.90 1.69", "imaginary_wavenumber_cm⁻¹": 90}, "end": {"metals_about_the_emptied_site": "In3Zn"}, "end_over_the_start_eV": {"r²SCAN": 0.69, "HSE06": 0.85, "DD-PBE0": 0.85, "HISS": 1.13, "HSE06, relaxed": 0.84}, "barrier_eV": {"r²SCAN": 0.85, "HSE06": 0.86, "DD-PBE0": 0.87, "HSE06, relaxed": 0.86}, "barrier's_range_across_methods": {"eV": 0.16, "percent_of_their_mean": 18}, "zero-point_change_eV": -0.04, "rates": {"100 °C": {"prefactor_THz": 65.0, "log10_of_the_rate_per_second": {"r²SCAN": 2.3, "HSE06": 2.2, "DD-PBE0": 2.1, "HISS": 0.2, "HSE06, relaxed": 2.2}, "range_in_decades": 2.1}, "250 °C": {"prefactor_THz": 59.0, "log10_of_the_rate_per_second": {"r²SCAN": 5.6, "HSE06": 5.5, "DD-PBE0": 5.4, "HISS": 4.0, "HSE06, relaxed": 5.5}, "range_in_decades": 1.5}, "400 °C": {"prefactor_THz": 57.0, "log10_of_the_rate_per_second": {"r²SCAN": 7.4, "HSE06": 7.3, "DD-PBE0": 7.2, "HISS": 6.2, "HSE06, relaxed": 7.3}, "range_in_decades": 1.2}}, "notes": ["In HSE06, DD-PBE0, HISS and relaxed HSE06 there is little or no barrier back, so the end wouldn't last."]}, {"hop": "the vacancy moves", "saddles_on_the_way": 1, "film's_change": {"furthest_move": "O by 2.08 Å", "move_over_0.5_Å": "1 O, 1 In and 1 Sn", "bonds_broken": "2 In–O and 1 Sn–O", "bonds_made": "1 In–O and 1 Sn–O"}, "saddle": {"its_unstable_mode_moves_most": "O", "moving_O's_metals": "In at 2.04 Å (6 O), In at 2.05 Å (5 O)", "atoms_within_3.5_Å_of_the_moving_O_xyz": "O 0.00 0.00 0.00; In -1.04 -1.73 0.27; In -0.41 1.88 -0.72; O 1.69 1.73 -1.15; Zn 2.27 0.00 1.54; O 2.70 -0.91 -0.17; Sn 2.26 0.09 -2.01; O -0.73 -2.12 2.30; O -2.47 -1.67 -1.23; O -1.82 1.29 -2.35; O 0.30 -3.19 -0.58", "imaginary_wavenumber_cm⁻¹": 98}, "end": {"metals_about_the_emptied_site": "In3Sn"}, "end_over_the_start_eV": {"r²SCAN": 0.8, "HSE06": 0.77, "DD-PBE0": 0.77, "HISS": 0.73, "HSE06, relaxed": 0.72}, "barrier_eV": {"r²SCAN": 1.21, "HSE06": 1.22, "DD-PBE0": 1.23, "HISS": 1.27, "HSE06, relaxed": 1.22}, "barrier's_range_across_methods": {"eV": 0.06, "percent_of_their_mean": 5}, "zero-point_change_eV": -0.03, "rates": {"100 °C": {"prefactor_THz": 110.0, "log10_of_the_rate_per_second": {"r²SCAN": -2.3, "HSE06": -2.5, "DD-PBE0": -2.5, "HISS": -3.1, "HSE06, relaxed": -2.5}, "range_in_decades": 0.8}, "250 °C": {"prefactor_THz": 110.0, "log10_of_the_rate_per_second": {"r²SCAN": 2.4, "HSE06": 2.3, "DD-PBE0": 2.2, "HISS": 1.8, "HSE06, relaxed": 2.3}, "range_in_decades": 0.6}, "400 °C": {"prefactor_THz": 120.0, "log10_of_the_rate_per_second": {"r²SCAN": 5.0, "HSE06": 4.9, "DD-PBE0": 4.9, "HISS": 4.5, "HSE06, relaxed": 4.9}, "range_in_decades": 0.4}}}, {"hop": "the vacancy moves", "saddles_on_the_way": 1, "film's_change": {"furthest_move": "O by 2.68 Å", "move_over_0.5_Å": "3 O, 1 Zn and 1 In", "bonds_broken": "2 In–O, 1 Sn–O and 2 Zn–O", "bonds_made": "2 In–O and 1 Zn–O"}, "saddle": {"its_unstable_mode_moves_most": "O", "moving_O's_metals": "Zn at 1.95 Å (4 O), In at 2.04 Å (5 O)", "atoms_within_3.5_Å_of_the_moving_O_xyz": "O 0.00 0.00 0.00; Zn -1.06 1.64 0.05; In 1.09 -0.87 1.50; O 0.09 2.52 -1.36; Sn -2.26 -0.96 1.47; O -1.97 -2.14 -0.13; O 1.00 -2.72 0.36; O -2.83 0.61 0.45; In 1.06 1.12 -2.53; O 1.28 2.42 1.21; In 0.68 -2.48 -1.65; O -0.71 -1.86 2.43", "imaginary_wavenumber_cm⁻¹": 142}, "end": {"metals_about_the_emptied_site": "InSnZn2"}, "end_over_the_start_eV": {"r²SCAN": 0.39, "HSE06": 0.46, "DD-PBE0": 0.46, "HISS": 0.51, "HSE06, relaxed": 0.48}, "barrier_eV": {"r²SCAN": 1.27, "HSE06": 1.33, "DD-PBE0": 1.33, "HISS": 1.43, "HSE06, relaxed": 1.34}, "barrier's_range_across_methods": {"eV": 0.16, "percent_of_their_mean": 12}, "zero-point_change_eV": -0.02, "rates": {"100 °C": {"prefactor_THz": 13.0, "log10_of_the_rate_per_second": {"r²SCAN": -4.1, "HSE06": -4.8, "DD-PBE0": -4.9, "HISS": -6.2, "HSE06, relaxed": -5.0}, "range_in_decades": 2.1}, "250 °C": {"prefactor_THz": 13.0, "log10_of_the_rate_per_second": {"r²SCAN": 0.8, "HSE06": 0.3, "DD-PBE0": 0.3, "HISS": -0.7, "HSE06, relaxed": 0.2}, "range_in_decades": 1.5}, "400 °C": {"prefactor_THz": 13.0, "log10_of_the_rate_per_second": {"r²SCAN": 3.6, "HSE06": 3.2, "DD-PBE0": 3.1, "HISS": 2.4, "HSE06, relaxed": 3.1}, "range_in_decades": 1.2}}}]}, {"charge": "0", "start": {"vacant_O_site_in_the_perfect_film": {"its_metals_(and_how_many_O_each_has)": "Zn at 1.96 Å (4 O), Sn at 1.96 Å (5 O), In at 2.18 Å (6 O)", "Bader_charge_e": -1.26, "electron's_potential_energy_over_the_mean_at_O_eV": -0.18}, "trapped_electrons": {"of_the_highest_filled_level": "Sn with 4 O has 30% (and gains 0.95 e)"}}, "search": "13 relaxations at neighbouring places, 18 NEBs and 19 saddles", "ionising": "It can give electrons to the conduction band. In r²SCAN the lowest such way found has its top 0.67 eV over the start. That is only an upper bound, and has no rate, since the band lies well over its true edge at this k-point. That way is lower than any hop that was found at this charge, so in r²SCAN it would probably ionise first.", "hops": [{"hop": "the vacancy moves", "saddles_on_the_way": 3, "film's_change": {"furthest_move": "O by 2.46 Å", "move_over_0.5_Å": "1 O, 2 Zn and 1 In", "bonds_broken": "4 In–O and 3 Zn–O", "bonds_made": "3 In–O, 1 Sn–O and 1 Zn–O"}, "saddle": {"its_unstable_mode_moves_most": "O", "moving_O's_metals": "Zn at 1.87 Å (3 O), Zn at 2.20 Å (4 O), In at 2.20 Å (6 O), Sn at 2.42 Å (5 O)", "atoms_within_3.5_Å_of_the_moving_O_xyz": "O 0.00 0.00 0.00; Zn -0.10 -0.38 -1.83; Zn -1.95 -0.51 0.89; In 0.44 1.29 1.73; Sn 2.09 -1.03 0.66; O -1.29 0.36 2.46; O -0.73 -2.20 -1.85; O 1.04 -2.75 0.77; O 1.54 -0.36 2.62; O -0.31 3.00 0.76; O 2.41 1.99 1.16; O 0.77 2.66 -1.96; In -1.12 3.09 -1.17; Zn -0.45 -2.75 2.11", "imaginary_wavenumber_cm⁻¹": 216}, "end": {"trapped_electrons": {"of_the_highest_filled_level": "In with 4 O has 17% (and gains 0.65 e), Zn with 3 O has 15% (and gains 0.32 e), In with 5 O has 5% (and gains 0.16 e)", "closest_of_those_metals": "In–Zn at 2.67 Å, against 3.15 in the perfect film"}, "metals_about_the_emptied_site": "In2Zn2"}, "end_over_the_start_eV": {"r²SCAN": 0.71, "HSE06": 0.86, "DD-PBE0": 0.86, "HISS": 1.06, "HSE06, relaxed": 0.85}, "barrier_eV": {"r²SCAN": 1.91, "HSE06": 2.38, "DD-PBE0": 2.45, "HISS": 3.11, "HSE06, relaxed": 2.36}, "barrier's_range_across_methods": {"eV": 1.2, "percent_of_their_mean": 49}, "zero-point_change_eV": -0.11, "rates": {"100 °C": {"prefactor_THz": 630.0, "log10_of_the_rate_per_second": {"DD-PBE0": -18.4}}, "250 °C": {"prefactor_THz": 400.0, "log10_of_the_rate_per_second": {"DD-PBE0": -9.0}}, "400 °C": {"prefactor_THz": 340.0, "log10_of_the_rate_per_second": {"DD-PBE0": -3.8}}}, "notes": ["At the saddle, in r²SCAN, HSE06, HISS and relaxed HSE06, the highest filled level lies over the conduction edge or within 0.3 eV of it, so in a larger cell the band may take its electrons.", "At the saddle, in HISS, two electrons are unpaired, though the structure was found without spin.", "At the saddle, the program warns of gap_may_close in HSE06, DD-PBE0, HISS and relaxed HSE06."]}], "notes": ["The search went on past any minimum in which its electrons stayed on the same two metals, or in the same lone pair of a Sn, Sb or Ge, and counted that as its own site."]}], "note_on_the_runs": "A run of rough relaxations has up to four, with the time of all and the steps of the longest.", "run_times": ["rough r²SCAN relaxations of a search, in our DFT code, 14 runs (144 atoms): 57 to 1,292 s each on 4 vCPUs (AMD EPYC, Intel Xeon).", "rough r²SCAN bands, with their saddles and descents, in our DFT code, 60 runs (144 atoms): 138 to 7,389 s each on 4 vCPUs (AMD EPYC, Intel Xeon).", "r²SCAN saddle search and single point, in our DFT code, 6 runs (144 atoms): 328 to 1,103 s each on 8 vCPUs (Intel Xeon).", "single points in HSE06, DD-PBE0, HISS, with the search for lower states, in our DFT code, 8 runs (144 atoms): 37 to 240 s each on one H100.", "HSE06 saddle search and single point, in our DFT code, 4 runs (144 atoms): 27 to 37 s each on one H100.", "r²SCAN relaxation and single point, in our DFT code, 4 runs (144 atoms): 386 to 550 s each on 8 vCPUs (Intel Xeon).", "HSE06 relaxation and single point, in our DFT code, 4 runs (144 atoms): 19 to 24 s each on one H100.", "the whole cell's rough r²SCAN force constants, by finite differences, in our DFT code, 6 runs (144 atoms): 141 to 194 s each on one H100."]}